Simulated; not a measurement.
{"material": "P-31c Ti₃O(0001) on F-43m BN(111)B", "family": "metals on semiconductors and insulators", "design": {"substrate": "BN F-43m", "film": "Ti3O", "fit": 1}, "method": "One abrupt interface between two stoichiometric slabs in vacuum, at 0 K, with the film strained to the substrate. Each crystal was relaxed beforehand in r²SCAN+rVV10 in VASP. The learned potential PET-MAD ranked its faces and endings, and with D3 chose the arrangement, and but for a ferromagnet set the film's thinning and inner displacements and each slab's far face, which DFT holds as they are. r²SCAN+rVV10 in our DFT code (PAW, 480 eV, dipole correction) relaxed up to 6 Å on each side of the interface, and the same atoms of each slab alone, for up to three pairs of endings. The values are those of the pair with the highest work of separation less what its two cuts cost in the potential. Band edges are those of the unstrained bulk crystals in HSE06, plus any spin–orbit shift from r²SCAN in VASP, lined up by the atoms' potentials in each slab's middle, and followed to the interface along any field there.", "check_against_measurements": {"summary": "The barriers were compared with published measurements on 249 pairs, whatever face was measured and with a pair's two barriers related by its measured gap, and were 0.45 eV off for electrons and 0.53 for holes (root mean square), with the largest misses on wide gaps. Their differences between two substrates under one metal beat predicting none, though for electrons only narrowly without the gaps of over 5 eV, but those between two metals on one substrate didn't: they were 0.44 eV off against 0.38, though 70% of those measured at 0.2 eV or more had the right sign. The works were compared with those of 62 pairs, mostly from liquid drops on ceramics or glass and then raised by 28% (the median by which the solid metals' calculated surface energies exceed their liquids' measured surface tensions), and were 0.76 J/m² too high on average, most of all on nitrides, SiC and diamond, and their differences were worse than predicting none (1.04 against 0.54 J/m²). The dipole is unchecked. Where two metals' barriers were calculated to differ by 0.65 eV or more, the measured difference was typically a third of that, so a ranking of metals is the calculation's, and may not hold in real contacts. The 25 electron barriers that were calculated at 0.6 eV or less, with 1.5 eV or more for holes, were 0.5 eV too low on average. About a fifth of the library was added after this comparison: most of its magnets, ordered alloys and semimetals, every crystal of over 24 atoms, and those with Pr, Nd or a noble gas. Eleven electron barriers with those metals, seven of them Cr's, were then 0.77 eV off, or 0.43 without Cr on BN, which was 2.2 eV too low. Three more were stopped unfinished.", "properties": {"electron barrier": {"bar": "missed, with an error in a change of substrate of 0.63 eV, against a bar of 0.40 and 1.31 for predicting no change", "least_change_taken_as_resolved": "0.65 eV"}, "hole barrier": {"bar": "missed, with an error in a change of substrate of 0.80 eV, against a bar of 0.40 and 1.71 for predicting no change", "least_change_taken_as_resolved": "0.8 eV"}}, "failed": {"a barrier's change between two metals on one substrate": "an error of 0.44 eV, against a bar of 0.40 and 0.38 for predicting no change", "work of separation": "an error in a change of 1.04 J/m², against a bar of 0.45 and 0.54 for predicting no change"}}, "known_limit": "Against measurements of liquid metals on crystals with a gap, this method's works of separation did worse than predicting no change. They are those of ideal, clean faces, and can be many times the measured ones, above all on diamond, SiC and nitrides. Our DFT code often warns that a k-mesh, which is shifted off Γ, lacks the crystal's symmetry. For 107 bulk crystals with that warning, the HSE06 gaps were within 0.1 eV of VASP's. Its effect on the slabs is untested.", "warnings": ["Nothing tests whether the two crystals would react, or whether this interface could be grown. Other faces, endings or oxygen contents can give very different values."], "caution": "Some of these results are doubtful; see the notes after them.", "substrate": {"formula": "BN", "space_group": "F-43m", "lattice_lengths_A": [3.611, 3.611, 3.611], "face": "(111)B", "cells_in_the_ending": 4, "outer_planes_before_relaxing": "B, N₄ at 1.6 Å, B₄ at 2.1 Å", "hse06_gap_eV": 5.79, "spin_orbit_coupling_included": false, "bare_ionisation_energy_eV": 6.73, "bare_electron_affinity_eV": 0.94}, "film": {"formula": "Ti3O", "space_group": "P-31c", "lattice_lengths_A": [5.127, 5.127, 9.462], "face": "(0001)", "cells_in_the_ending": 1, "outer_planes_before_relaxing": "Ti₃, Ti₃ at 2.2 Å", "bare_work_function_eV": 4.71}, "fit": "1 cell of Ti₃O(0001) on 4 of BN(111)B, with [2-1-10] along [10-1], in 22.6 Å² and 96 atoms; the film is strained by −0.4% and −0.4% in the plane and +0.3% along its normal", "values": {"electron_barrier_eV": 4.62, "hole_barrier_eV": 1.18, "work_of_separation_J_per_m2": 4.56, "shortest_distance_across_A": 2.05, "interface_dipole_eV": -0.85}, "standard_errors": {"electron_barrier_eV": 0.14, "hole_barrier_eV": 0.14}, "definitions": {"electron_barrier_eV": "The substrate's conduction edge less the Fermi level.", "hole_barrier_eV": "The Fermi level less the substrate's valence edge.", "work_of_separation_J_per_m2": "The energy to part the interface into two relaxed slabs, with the film still strained.", "shortest_distance_across_A": "The shortest distance between an atom of the substrate and one of the film.", "interface_dipole_eV": "How far joining raises the film's levels against the substrate's, from where a common vacuum level puts them.", "standard_errors": "Rough allowances for tied endings, a field in a slab or charge in r²SCAN's bands. They aren't statistical, and leave out the method's own error."}, "search": ["the learned potential PET-MAD, with D3's dispersion, relaxed 96 placings of 6 pairs of endings, and has a work of separation of 5.21 J/m² for this one", "BN(111)B is made neutral by a partly filled outer plane, and ends, before relaxing and in 4 cells of its face, in B, N₄ at 1.6 Å, B₄ at 2.1 Å", "Ti₃O ends, before relaxing and in one cell of its face, in Ti₃, Ti₃ at 2.2 Å"], "other_endings": [], "bonding": "shortest distance across 2.05 Å (Ti–N, the film's atom first); contacts within 1.17 times their covalent radii and 0.7 Å of both atoms' shortest: Ti–N 13.3 per nm² at 2.05–2.07 Å, Ti–B 31.0 per nm² at 2.18–2.63 Å", "structure": {"cell_A": [[5.106, 0.0, 0.0], [-2.553, 4.422, 0.0], [0.0, 0.0, 44.8]], "symbols": "B B B N N N N B B B B N N N N B B B B N N N N B B B B N N N N B B B B N N N N B B B B N N N N B B B B N N N N B B B B N N N N B B B B N N N N B O O Ti Ti Ti Ti Ti Ti O O Ti Ti Ti Ti Ti Ti O O Ti Ti Ti Ti Ti Ti", "substrate_atoms": 72, "positions_from_the_learned_potential_A": [[-1.22, 2.18, 6.62], [0.0, 0.06, 6.62], [1.22, 2.18, 6.62], [1.23, 0.76, 6.8], [-0.0, 2.9, 6.8], [3.88, 0.76, 6.8], [2.55, 2.95, 6.75], [0.0, 2.96, 8.37], [1.29, 0.73, 8.37], [2.55, 2.95, 8.46], [3.82, 0.73, 8.37], [2.55, 1.47, 8.9], [1.28, 3.69, 8.9], [-0.0, 1.47, 8.93], [-1.28, 3.69, 8.9], [1.28, 3.68, 10.48], [2.55, 1.47, 10.48], [-1.28, 3.68, 10.48], [0.0, 1.47, 10.48], [-1.28, 2.21, 11.0], [0.0, 0.0, 11.0], [1.28, 2.21, 11.0], [2.55, -0.0, 11.0], [0.0, 0.0, 12.56], [-1.28, 2.21, 12.56], [2.55, -0.0, 12.56], [1.28, 2.21, 12.56], [-0.0, 2.95, 13.08], [1.28, 0.74, 13.08], [2.55, 2.95, 13.08], [3.83, 0.74, 13.08], [1.28, 0.74, 14.65], [0.0, 2.95, 14.65], [3.83, 0.74, 14.65], [2.55, 2.95, 14.65], [1.28, 3.68, 15.17], [2.55, 1.47, 15.17], [-1.28, 3.68, 15.17], [0.0, 1.47, 15.17], [2.55, 1.47, 16.73], [1.28, 3.68, 16.73], [-0.0, 1.47, 16.73], [-1.28, 3.68, 16.73], [0.0, 0.0, 17.25], [-1.28, 2.21, 17.25], [2.55, -0.0, 17.25], [1.28, 2.21, 17.25], [-1.28, 2.21, 18.81], [-2.55, 4.42, 18.81], [1.28, 2.21, 18.81], [-0.0, 4.42, 18.81], [1.28, 0.74, 19.34], [0.0, 2.95, 19.34], [3.83, 0.74, 19.34], [2.55, 2.95, 19.34], [-0.0, 2.95, 20.9], [1.28, 0.74, 20.9], [2.55, 2.95, 20.9], [3.83, 0.74, 20.9], [2.55, 1.48, 21.41], [1.28, 3.68, 21.41], [0.0, 1.48, 21.41], [-1.28, 3.68, 21.41], [1.28, 3.7, 22.98], [2.57, 1.47, 22.98], [-1.28, 3.68, 22.99], [-0.01, 1.46, 22.98], [3.83, 2.21, 23.48], [2.55, 4.42, 23.48], [1.27, 2.21, 23.51], [2.55, 0.0, 23.48], [1.27, 2.21, 25.05], [2.93, 2.15, 38.18], [0.38, 3.62, 38.18], [1.27, 2.21, 37.23], [-1.28, 3.57, 37.23], [3.72, 0.68, 37.24], [-0.47, 2.13, 34.97], [2.08, 0.69, 34.97], [2.11, 3.63, 34.97], [2.94, 2.15, 33.73], [0.39, 0.68, 33.73], [3.8, 0.7, 32.47], [-1.35, 3.63, 32.47], [1.25, 2.12, 32.47], [2.07, 3.6, 30.27], [2.11, 0.71, 30.23], [-0.45, 2.18, 30.24], [2.89, 2.18, 29.01], [0.43, 3.59, 29.01], [1.27, 2.21, 27.24], [-1.29, 3.62, 27.93], [3.78, 0.69, 27.93], [-1.25, 2.21, 25.54], [2.52, 0.03, 25.54], [2.53, 4.39, 25.56]], "relaxed_positions_A": [[-1.22, 2.18, 6.62], [0.0, 0.06, 6.62], [1.22, 2.18, 6.62], [1.23, 0.76, 6.8], [0.0, 2.9, 6.8], [3.88, 0.76, 6.8], [2.55, 2.95, 6.75], [0.0, 2.96, 8.37], [1.29, 0.73, 8.37], [2.55, 2.95, 8.46], [3.82, 0.73, 8.37], [2.55, 1.47, 8.9], [1.28, 3.69, 8.9], [-0.0, 1.47, 8.93], [-1.28, 3.69, 8.9], [1.28, 3.68, 10.48], [2.55, 1.47, 10.48], [-1.28, 3.68, 10.48], [0.0, 1.47, 10.48], [-1.28, 2.21, 11.0], [0.0, 0.0, 11.0], [1.28, 2.21, 11.0], [2.55, 0.0, 11.0], [0.0, 0.0, 12.56], [-1.28, 2.21, 12.56], [2.55, 0.0, 12.56], [1.28, 2.21, 12.56], [0.0, 2.95, 13.08], [1.28, 0.74, 13.08], [2.55, 2.95, 13.08], [3.83, 0.74, 13.08], [1.28, 0.74, 14.65], [0.0, 2.95, 14.65], [3.83, 0.74, 14.65], [2.55, 2.95, 14.65], [1.28, 3.68, 15.17], [2.55, 1.47, 15.17], [-1.28, 3.68, 15.17], [0.0, 1.47, 15.17], [2.55, 1.47, 16.73], [1.28, 3.68, 16.73], [0.0, 1.47, 16.73], [-1.28, 3.68, 16.73], [0.0, 0.0, 17.25], [-1.28, 2.21, 17.25], [2.55, 0.0, 17.25], [1.28, 2.21, 17.25], [-1.28, 2.21, 18.81], [-2.55, 4.42, 18.81], [1.28, 2.21, 18.81], [0.0, 4.42, 18.81], [1.28, 0.74, 19.34], [0.0, 2.95, 19.34], [3.83, 0.74, 19.34], [2.55, 2.95, 19.34], [-0.0, 2.95, 20.9], [1.28, 0.74, 20.9], [2.55, 2.95, 20.9], [3.83, 0.74, 20.9], [2.55, 1.48, 21.42], [1.28, 3.68, 21.42], [0.0, 1.48, 21.42], [-1.28, 3.68, 21.41], [1.27, 3.7, 22.99], [2.56, 1.47, 23.0], [-1.28, 3.68, 23.0], [-0.01, 1.47, 23.0], [3.83, 2.21, 23.49], [2.55, 4.42, 23.49], [1.28, 2.21, 23.53], [2.55, -0.0, 23.49], [1.28, 2.22, 25.06], [2.94, 2.17, 38.23], [0.39, 3.64, 38.24], [1.28, 2.23, 37.28], [-1.28, 3.59, 37.28], [3.73, 0.7, 37.29], [-0.47, 2.15, 35.02], [2.09, 0.71, 35.02], [2.12, 3.64, 35.02], [2.95, 2.17, 33.79], [0.39, 0.7, 33.78], [3.81, 0.72, 32.52], [-1.34, 3.65, 32.52], [1.26, 2.14, 32.52], [2.08, 3.6, 30.32], [2.11, 0.71, 30.27], [-0.44, 2.19, 30.27], [2.91, 2.18, 29.05], [0.43, 3.6, 29.05], [1.29, 2.24, 27.24], [-1.29, 3.62, 27.93], [3.77, 0.7, 27.93], [-1.26, 2.22, 25.56], [2.55, 0.04, 25.56], [2.54, 4.41, 25.54]], "largest_force_eV_per_A": 0.027}, "notes_on_the_results": {"warnings": ["The slab of BN carries a field, by which its levels are put 0.92 eV higher at the interface than in its middle. The values are less sure for that.", "Alone, the slab of BN has states deep in its gap, as a face that isn't fully reconstructed does. Its bare levels, the dipole and the work may therefore be far from a real surface's."]}, "run_times": ["structure search with the learned potential PET-MAD and D3 (96 atoms): 458 s on 16 vCPUs (AMD EPYC).", "r²SCAN+rVV10 potentials and edges of a bulk crystal in our DFT code (2 atoms): 5 s on 16 vCPUs (AMD EPYC).", "HSE06 band edges of a bulk crystal in our DFT code (2 atoms): 6 s on 16 vCPUs (AMD EPYC).", "r²SCAN+rVV10 relaxation of a slab in our DFT code, 3 runs (24 to 96 atoms): 44 to 139 s each on 16 vCPUs (AMD EPYC, Intel Xeon).", "r²SCAN+rVV10 single point of a slab in our DFT code, 3 runs (24 to 96 atoms): 25 to 138 s each on 16 vCPUs (AMD EPYC, Intel Xeon)."]}